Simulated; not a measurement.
{"formula": "Sc5GeSb2", "space_group": "Pnma", "property": "orbital make-up of the electronic states", "method": {"name": "r²SCAN, with Löwdin's projections of the states", "program": "our DFT code", "known_error": "In our tests on 61 crystals, our DFT code and VASP agreed within 0.05 eV on a centre and 1 point on a share nine times in ten, but another choice of orbitals often changes a share by 10 to 60% of itself, and typically moves a centre by 0.1 eV, or by 0.3 for an early metal's d and 0.7 for a metal's p."}, "notes": ["Our DFT code projects the states on free atoms' orbitals, made orthogonal by Löwdin's method, and our own script averages over energy, so counts and shares are approximate.", "A shell's centre is the mean energy of the middle 80% of its filled states, over all its element's atoms, and its marks are the means around their 10% and 90% points. Its count includes its share of the bonds, so a formally empty shell has one too.", "Energies are from the Fermi level, and states are counted down to −17 eV. A shell may have gaps between its marks, so its centre is a mean and needn't be a level. Weight in a distant band can pull a mark far out, and the centre too.", "Densities of states are of both spins, and are converged to about 5%, except beside narrow peaks and in dips. Those at the Fermi level are averaged over about 0.1 eV, so beside a steep edge they take in its tail.", "The rest of the states lies in shells that aren't named, such as most elements' outer s, or in no orbital, as between the atoms. Most metals' empty p shells aren't projected on, so their neighbours' counts and shares take in part of that weight.", "The d shell of Sc is wide enough to take in part of the neighbours' states, so its weight in the filled states and at the Fermi level can be too high.", "These states are calculated without spin–orbit coupling, which would split Sb 5p."], "caution": "The crystal's structure or ground state is in some doubt; see the notes after the results.", "structure": {"cell": {"a": 11.117, "b": 8.581, "c": 7.48}, "sites": [["Sc", "4c", 0.0037, 0.25, 0.0366], ["Sc", "4c", 0.2187, 0.25, 0.3309], ["Sc", "4c", 0.2904, 0.25, 0.8562], ["Sc", "8d", 0.0639, 0.0552, 0.6858], ["Ge", "4c", 0.4766, 0.25, 0.0887], ["Sb", "8d", 0.1735, 0.5109, 0.0672]], "relaxed_in": "r²SCAN", "starting_structure": "a guess, made by putting other elements into another crystal's structure, and relaxing or resizing it with learned potentials"}, "values": {"filled_shells": {"Sc 3d": {"electrons_per_atom": 1.9, "centre_eV": -1.7, "lower_mark_eV": -5.4, "upper_mark_eV": -0.2}, "Ge 4s": {"electrons_per_atom": 1.4, "centre_eV": -8.73, "lower_mark_eV": -8.9, "upper_mark_eV": -7.1}, "Ge 4p": {"electrons_per_atom": 3.5, "centre_eV": -2.37, "lower_mark_eV": -4.2, "upper_mark_eV": -1.5}, "Sb 5s": {"electrons_per_atom": 1.6, "centre_eV": -10.09, "lower_mark_eV": -10.7, "upper_mark_eV": -8.4}, "Sb 5p": {"electrons_per_atom": 4.0, "centre_eV": -3.32, "lower_mark_eV": -4.7, "upper_mark_eV": -1.9}}, "states_at_the_fermi_level_per_eV_per_atom": 0.76, "mean_states_per_eV_per_atom_in_ranges_from_the_fermi_level": {"−1.5 to 0 eV": 0.45, "−0.3 to 0 eV": 0.79, "0 to 0.3 eV": 0.75, "0 to 1.5 eV": 0.84}, "shares_at_the_fermi_level_percent": {"Sc 3d": 88, "Sb 5p": 2, "Ge 4p": 1, "the rest": 8}, "states_at_the_fermi_level_per_eV_per_atom_of_its_element": {"Sc 3d": 1.08, "Ge 4s": 0.007, "Ge 4p": 0.091, "Sb 5s": 0.004, "Sb 5p": 0.065}}, "ground_state": {"method": "r²SCAN", "program": "our DFT code", "energy_above_hull_meV_per_atom": 0, "magnetic_order": "ferromagnetic", "kind_of_order_is_decided_in_this_method": false}, "notes_on_the_results": {"notes": ["Within 1.5 eV of the Fermi level the density of states, per eV and atom and averaged over about 0.1 eV, is highest (1.09) at +1.30 eV. Within 1.5 eV of the Fermi level it is lowest (0.018) at −1.10 eV.", "The remaining notes are on the crystal's structure and ground state.", "The magnetic order is undecided, since the lowest states are too close to rank with confidence. DFT often gives a metal weak moments that the real one lacks, so this one's may not be real."]}, "run_times": {"this_property": ["Our DFT code, r²SCAN single point with density of states (32 atoms, 80 k-points, 432-point k-mesh for the density of states, spin-polarised): 13 min on 16 vCPUs (Intel Xeon)."]}}